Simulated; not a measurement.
{"formula": "BaLa4Al5", "space_group": "P4/mmm", "property": "Bader charges", "method": {"name": "r²SCAN, with Bader's analysis of the density", "program": "our DFT code", "known_error": "In our tests on over 100 crystals, our DFT code's and VASP's mean charges of an element differed by 0.01 e in the median, and by about 0.3 e at most, in perchlorates, where our DFT code's match a calculation with all the electrons."}, "notes": ["Sites are numbered by element in the order of the structure's list, and are given only where an element's atoms differ by 0.05 e or more.", "A Bader charge is not an oxidation state: in a salt it's usually smaller, and in an alloy it also counts how the atoms share the space.", "Our own script averages the atoms' charges, and gives any maximum of the density on a bond between two like atoms of a non-metal or metalloid to those atoms.", "Electrons between the atoms, as in an electride, count as an atom's unless the density has a maximum there."], "structure": {"cell": {"a": 3.874, "c": 19.441}, "sites": [["Ba", "1a", 0, 0, 0], ["La", "2g", 0, 0, 0.2099], ["La", "2g", 0, 0, 0.4036], ["Al", "1d", 0.5, 0.5, 0.5], ["Al", "2h", 0.5, 0.5, 0.1203], ["Al", "2h", 0.5, 0.5, 0.3071]], "relaxed_in": "r²SCAN", "starting_structure": "a guess, made by putting other elements into a known structure and scaling its cell"}, "values": {"mean_charges_e": {"Ba": 1.03, "La": 1.1, "Al": -1.09}, "charges_of_unlike_sites_e": {"Al1": -1.13, "Al2": -1.1, "Al3": -1.06}, "mean_basin_volumes_Å3": {"Ba": 29.8, "La": 25.7, "Al": 31.9}}, "ground_state": {"method": "r²SCAN", "program": "our DFT code", "energy_above_hull_meV_per_atom": 133, "magnetic_order": "none"}, "run_times": {"this_property": ["Our DFT code, r²SCAN single point with Bader charges (10 atoms, 324 k-points): 24 s on 4 vCPUs (AMD EPYC)."]}}